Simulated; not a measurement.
{"formula": "ZrPoS", "space_group": "P3m1", "property": "orbital make-up of the electronic states", "method": {"name": "r²SCAN+rVV10, with Löwdin's projections of the states", "program": "our DFT code", "known_error": "In our tests on 61 crystals, our DFT code and VASP agreed within 0.05 eV on a centre and 1 point on a share nine times in ten, but another choice of orbitals often changes a share by 10 to 60% of itself, and typically moves a centre by 0.1 eV, or by 0.3 for an early metal's d and 0.7 for a metal's p."}, "notes": ["Our DFT code projects the states on free atoms' orbitals, made orthogonal by Löwdin's method, and our own script averages over energy, so counts and shares are approximate.", "A shell's centre is the mean energy of the middle 80% of its filled states, over all its element's atoms, and its marks are the means around their 10% and 90% points. Its count includes its share of the bonds, so a formally empty shell has one too.", "Energies are from the Fermi level, and states are counted down to −17 eV. A shell may have gaps between its marks, so its centre is a mean and needn't be a level. Weight in a distant band can pull a mark far out, and the centre too.", "Densities of states are of both spins, and are converged to about 5%, except beside narrow peaks and in dips. Those at the Fermi level are averaged over about 0.1 eV, so beside a steep edge they take in its tail.", "The rest of the states lies in shells that aren't named, such as most elements' outer s, or in no orbital, as between the atoms. Most metals' empty p shells aren't projected on, so their neighbours' counts and shares take in part of that weight.", "These states are calculated without spin–orbit coupling, which would split Po 6p.", "The remaining notes are on the crystal's structure and ground state.", "Nearly all the compounds of Po from which the hull is built are copies of like elements' compounds, so a missing competing phase is likelier than usual."], "structure": {"cell": {"a": 3.855, "c": 6.491}, "sites": [["Zr", "1a", 0, 0, 0], ["Po", "1b", "1/3", "2/3", 0.3114], ["S", "1c", "2/3", "1/3", 0.8058]], "relaxed_in": "r²SCAN+rVV10", "starting_structure": "a guess, made by putting other elements into another crystal's structure, with its cell estimated from like compounds, by learned potentials and a fit to DFT's volumes"}, "values": {"filled_shells": {"Zr 4d": {"electrons_per_atom": 2.8, "centre_eV": null, "lower_mark_eV": null, "upper_mark_eV": -1.1}, "Po 6p": {"electrons_per_atom": 4.2, "centre_eV": -2.74, "lower_mark_eV": -4.8, "upper_mark_eV": -1.3}, "S 3p": {"electrons_per_atom": 4.6, "centre_eV": -4.32, "lower_mark_eV": -5.3, "upper_mark_eV": -2.6}}, "states_at_the_fermi_level_per_eV_per_atom": 0.26, "mean_states_per_eV_per_atom_in_ranges_from_the_fermi_level": {"−1.5 to 0 eV": 0.27, "−0.3 to 0 eV": 0.1, "0 to 0.3 eV": 0.57, "0 to 1.5 eV": 0.67}, "shares_at_the_fermi_level_percent": {"Zr 4d": 68, "S 3p": 15, "Po 6p": 11, "the rest": 6}, "states_at_the_fermi_level_per_eV_per_atom_of_its_element": {"Zr 4d": 0.52, "Po 6p": 0.085, "S 3p": 0.12}}, "ground_state": {"method": "r²SCAN+rVV10", "program": "our DFT code", "energy_above_hull_meV_per_atom": 33, "magnetic_order": "none"}, "notes_on_the_results": {"notes": ["Part of Zr 4d lies far down, among the s bands, which pull its lower mark down to −9.2 eV, and can pull its centre too, which comes out at −3.61 eV, so neither is given as a value.", "Within 1.5 eV of the Fermi level the density of states, per eV and atom and averaged over about 0.1 eV, is highest (1.26) at +0.55 eV. It stays above half of that from +0.23 to +0.72 eV. Within 1.5 eV of the Fermi level it is lowest (0.086) at −0.20 eV.", "The remaining notes are on the crystal's structure and ground state.", "Spin–orbit coupling takes the ground state's density of states at the Fermi level from 0.26 to 0.34 per eV per atom."]}, "run_times": {"this_property": ["Our DFT code, r²SCAN+rVV10 single point with density of states (3 atoms, 726 k-points, 4,000-point k-mesh for the density of states): 67 s on 4 vCPUs (Intel Xeon)."]}}